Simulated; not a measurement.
{"series": "Adsorption of O on the H-ended close-packed faces of group IV", "what_changes": "the crystal", "about": "These values are gathered from the members' own records, and the series may have further members that aren't given here. A pair of members is compared in the methods that have both. The methods disagree on it if two put it in opposite orders, each by more than any stated margin, and it's otherwise too close to tell if one is within that margin. Signs are counted likewise. A percentage is null where the mean size is within the margin. Agreement between methods doesn't show that they're right.", "quantities": [{"quantity": "adsorption energy, in eV", "methods_and_checks": ["Plane-wave PAW DFT, with one adsorbate in a periodic slab's cell. A learned potential proposed the poses, r²SCAN+rVV10 relaxed the best, and the other functionals took its lowest structure, which they relaxed again on metals and left as it was elsewhere, so another form may be lower in them. Each value is for the lowest structure found in which the adsorbate stays whole, counted from the clean slab and the free adsorbate, and is negative for binding. A member that reacted in every start, or in effect in its lowest structure, is missing. Reactions weren't searched for and no barrier was calculated, so a member with no remark on a lower product may be only metastable too. Members can also differ in their cell, as each one's coverage shows, and unlike surfaces in their slab's thickness and in how fully they're ended."], "members": [{"member": "diamond(111), with one H on each top C atom", "note": "1.1 per nm²; no bond to the surface; the search also met a lower product of a reaction, at -4.49 eV in r²SCAN+rVV10; its class is unchecked against measurements; its own record has a doubt", "r²SCAN+rVV10": -0.42, "rev-vdW-DF2": -0.64, "RPBE-D3": -0.6, "HSE06-D3": -0.13}, {"member": "4H-SiC(000-1), with one H on each top C atom", "note": "1.0 per nm²; O bonded to the surface's Si at 1.65 Å, with 1 Si–C bond of the slab opened; the search also met a lower product of a reaction, at -3.88 eV in r²SCAN+rVV10; its class is unchecked against measurements", "r²SCAN+rVV10": -3.45, "rev-vdW-DF2": -3.68, "RPBE-D3": -3.19, "HSE06-D3": -3.36, "ωB97M-V": -3.41}, {"member": "4H-SiC(0001), with one H on each top Si atom", "note": "1.0 per nm²; O bonded to the surface's Si at 1.61 Å, with 1 Si–C bond of the slab opened; the search also met a lower product of a reaction, at -6.29 eV in r²SCAN+rVV10; its class is unchecked against measurements", "r²SCAN+rVV10": -3.29, "rev-vdW-DF2": -3.53, "RPBE-D3": -3.03, "HSE06-D3": -3.17, "ωB97M-V": -3.28}, {"member": "Ge(111), with one H on each top Ge atom", "note": "0.8 per nm²; O bonded to the surface's Ge at 1.77 Å, with 1 Ge–Ge bond of the slab opened; the search also met a lower product of a reaction, at -5.36 eV in r²SCAN+rVV10; its class is unchecked against measurements", "r²SCAN+rVV10": -4.59, "rev-vdW-DF2": -4.72, "RPBE-D3": -4.24, "HSE06-D3": -4.33, "ωB97M-V": -4.54}], "agreement": {"margin": 0.05, "all methods": {"on_each_member's_sign": {"agree": 4, "disagree": 0}, "on_each_pair's_order": {"agree": 6, "disagree": 0}}, "rev-vdW-DF2 against r²SCAN+rVV10": {"on_each_member's_sign": {"agree": 4, "disagree": 0}, "on_each_pair's_order": {"agree": 6, "disagree": 0}, "mean_difference": -0.205, "mean_absolute_difference_as_percent_of_the_mean_size": 7.0, "mean_absolute_difference_in_changes_between_members_as_percent_of_their_mean_size": 2.7}, "RPBE-D3 against r²SCAN+rVV10": {"on_each_member's_sign": {"agree": 4, "disagree": 0}, "on_each_pair's_order": {"agree": 6, "disagree": 0}, "mean_difference": 0.173, "mean_absolute_difference_as_percent_of_the_mean_size": 8.9, "mean_absolute_difference_in_changes_between_members_as_percent_of_their_mean_size": 12.5}, "HSE06-D3 against r²SCAN+rVV10": {"on_each_member's_sign": {"agree": 4, "disagree": 0}, "on_each_pair's_order": {"agree": 6, "disagree": 0}, "mean_difference": 0.19, "mean_absolute_difference_as_percent_of_the_mean_size": 6.5, "mean_absolute_difference_in_changes_between_members_as_percent_of_their_mean_size": 5.8}, "ωB97M-V against r²SCAN+rVV10": {"on_each_member's_sign": {"agree": 3, "disagree": 0}, "on_each_pair's_order": {"agree": 3, "disagree": 0}, "mean_difference": 0.0333, "mean_absolute_difference_as_percent_of_the_mean_size": 0.9, "mean_absolute_difference_in_changes_between_members_as_percent_of_their_mean_size": 3.1}}}]}